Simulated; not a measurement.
{"material": "Pmmn Cu₃Ge(100) on P2₁/c LaVO₄(011)", "family": "metals on semiconductors and insulators", "design": {"substrate": "LaVO4", "film": "Cu3Ge", "fit": 1}, "method": "One abrupt interface between two stoichiometric slabs in vacuum, at 0 K, with the film strained to the substrate. Indices are on the axes of each space group's standard setting. Each crystal was relaxed beforehand in r²SCAN+rVV10 in VASP. The learned potential PET-MAD ranked its faces and endings, and with D3 chose the arrangement, and but for magnetic metals and some other magnets set the film's thinning and inner displacements and each slab's far face, which DFT holds as they are. r²SCAN+rVV10 in our DFT code (PAW, 480 eV, dipole correction) relaxed up to 6 Å on each side of the interface, and the same atoms of each slab alone, for up to three pairs of endings. The values are those of the pair with the highest work of separation less the cost of its two cuts, which is the potential's less what the bare slabs gain in DFT. Band edges are those of the unstrained bulk crystals in HSE06, plus any spin–orbit shift from r²SCAN in VASP, lined up by the atoms' potentials in each slab's middle, and followed to the interface along any field there.", "check_against_measurements": {"summary": "The barriers were compared with published measurements on 249 pairs, whatever face was measured and with a pair's two barriers related by its measured gap, and were 0.45 eV off for electrons and 0.53 for holes (root mean square), with the largest misses on wide gaps. Their differences between two substrates under one metal beat predicting none, though for electrons only narrowly without the gaps of over 5 eV, but those between two metals on one substrate didn't: they were 0.44 eV off against 0.38, though 70% of those measured at 0.2 eV or more had the right sign. The works were compared with those of 62 pairs, mostly from liquid drops on ceramics or glass and then raised by 28% (the median by which the solid metals' calculated surface energies exceed their liquids' measured surface tensions), and were 0.76 J/m² too high on average, most of all on nitrides, SiC and diamond, and their differences were worse than predicting none (1.04 against 0.54 J/m²). The dipole is unchecked. Where two metals' barriers were calculated to differ by 0.65 eV or more, the measured difference was typically a third of that, so a ranking of metals is the calculation's, and may not hold in real contacts. The 25 electron barriers that were calculated at 0.6 eV or less, with 1.5 eV or more for holes, were 0.5 eV too low on average. About a fifth of the library was added after this comparison: most of its magnets, ordered alloys and semimetals, every crystal of over 24 atoms, and those with Pr, Nd or a noble gas. Eleven electron barriers with those metals, seven of them Cr's, were then 0.77 eV off, or 0.43 without Cr on BN, which was 2.2 eV too low. Three more were stopped unfinished.", "properties": {"electron barrier": {"bar": "missed, with an error in a change of substrate of 0.63 eV, against a bar of 0.40 and 1.31 for predicting no change", "least_change_taken_as_resolved": "0.65 eV"}, "hole barrier": {"bar": "missed, with an error in a change of substrate of 0.80 eV, against a bar of 0.40 and 1.71 for predicting no change", "least_change_taken_as_resolved": "0.8 eV"}}, "failed": {"a barrier's change between two metals on one substrate": "an error of 0.44 eV, against a bar of 0.40 and 0.38 for predicting no change", "work of separation": "an error in a change of 1.04 J/m², against a bar of 0.45 and 0.54 for predicting no change"}}, "known_limit": "Against measurements of liquid metals on crystals with a gap, this method's works of separation did worse than predicting no change. They are those of ideal, clean faces, and can be many times the measured ones, above all on diamond, SiC and nitrides.", "warnings": ["Nothing tests how far the two crystals would react in time, or whether this interface could be grown. Other faces, endings or oxygen contents can give very different values."], "substrate": {"formula": "LaVO4", "space_group": "P2_1/c", "lattice_lengths_A": [6.707, 7.258, 8.361], "face": "(011)", "cells_in_the_ending": 1, "outer_planes_before_relaxing": "O, O at 0.7 Å, LaV at 1.1 Å, O₃ at 1.8 Å", "on_the_relaxed_bare_face": "each element's outermost atom lies at a depth of 0.0 Å for O, 1.1 Å for V and 1.2 Å for La", "hse06_gap_eV": 5.12, "r2scan_rvv10_gap_without_spin_orbit_coupling_eV": 3.9, "spin_orbit_coupling_included": true, "bare_ionisation_energy_eV": 8.2, "bare_electron_affinity_eV": 3.08}, "film": {"formula": "Cu3Ge", "space_group": "Pmmn", "lattice_lengths_A": [4.158, 5.218, 4.519], "face": "(100)", "cells_in_the_ending": 1, "outer_planes_before_relaxing": "Cu₃Ge, Cu₃Ge at 2.1 Å", "on_the_relaxed_bare_face": "each element's outermost atom lies at a depth of 0.0 Å for Ge and 0.1 Å for Cu", "note": "The lattice lengths are the unstrained crystal's, and the bare levels the strained film's.", "bare_work_function_eV": 4.89}, "fit": "3 cells of Cu₃Ge(100) on 1 of LaVO₄(011), with [011] along [100], in 66.6 Å² and 168 atoms; the film is strained by −2.4% and −3.5% in the plane and +3.2% along its normal", "values": {"electron_barrier_eV": 1.0, "hole_barrier_eV": 4.12, "work_of_separation_J_per_m2": 0.45, "shortest_distance_across_A": 2.11, "interface_dipole_eV": 0.81}, "standard_errors": {}, "definitions": {"electron_barrier_eV": "The substrate's conduction edge less the Fermi level.", "hole_barrier_eV": "The Fermi level less the substrate's valence edge.", "work_of_separation_J_per_m2": "The energy to part the interface into two relaxed slabs, with the film still strained.", "shortest_distance_across_A": "The shortest distance between an atom of the substrate and one of the film.", "interface_dipole_eV": "How far joining raises the film's levels against the substrate's, from where a common vacuum level puts them."}, "search": ["the learned potential PET-MAD, with D3's dispersion, relaxed 32 placings, and has a work of separation of 0.51 J/m² for this one", "LaVO₄ ends, before relaxing and in one cell of its face, in O, O at 0.7 Å, LaV at 1.1 Å, O₃ at 1.8 Å", "Cu₃Ge ends, before relaxing and in one cell of its face, in Cu₃Ge, Cu₃Ge at 2.1 Å"], "other_endings": [], "bonding": "shortest distance across 2.11 Å (Cu–O, the film's atom first); contacts within 1.17 times their covalent radii and 0.7 Å of both atoms' shortest: Cu–O 4.5 per nm² at 2.11–2.28 Å, Ge–La 1.5 per nm² at 3.11 Å, Cu–La 1.5 per nm² at 3.80 Å", "structure": {"cell_A": [[6.707, 0.0, 0.0], [-1.813, 9.931, 0.0], [0.0, 0.0, 48.0]], "symbols": "O O La V O O O O O O La V V La O O O O O O V La O O O O La V O O O O O O La V V La O O O O O O V La O O O O La V O O O O O O La V V La O O O O O O V La O O O O La V O O O O O O La V V La O O O O O O V La O O Cu Cu Cu Ge Cu Cu Cu Ge Cu Cu Cu Ge Cu Cu Cu Ge Cu Cu Cu Ge Cu Cu Cu Ge Cu Cu Cu Ge Cu Cu Cu Ge Cu Cu Cu Ge Cu Cu Cu Ge Cu Cu Cu Ge Cu Cu Cu Ge Cu Cu Cu Ge Cu Cu Cu Ge Cu Cu Cu Ge Cu Cu Cu Ge Cu Cu Cu Ge Cu Cu Cu Ge", "substrate_atoms": 96, "positions_from_the_learned_potential_A": [[0.64, 1.72, 7.42], [2.99, 0.13, 8.17], [5.26, 1.49, 8.65], [1.87, 1.36, 8.54], [-1.02, 7.63, 9.02], [2.96, 2.65, 8.97], [5.48, 3.84, 9.31], [3.33, 9.19, 9.45], [0.9, 0.81, 9.84], [1.02, 5.6, 9.82], [1.1, 8.12, 10.02], [4.45, 8.04, 10.07], [-0.14, 4.51, 10.45], [3.18, 4.39, 10.68], [3.33, 6.78, 10.42], [5.24, 1.68, 11.01], [0.91, 3.37, 11.16], [-1.47, 8.53, 11.52], [3.05, 0.03, 11.7], [5.47, 5.19, 11.59], [4.16, 1.21, 12.22], [0.79, 1.09, 12.23], [0.9, 7.2, 12.3], [3.2, 2.58, 12.59], [2.92, 5.33, 13.02], [5.28, 0.72, 13.4], [5.34, 6.8, 13.43], [1.95, 6.65, 13.51], [0.66, 2.81, 14.04], [3.11, 7.8, 14.06], [-1.0, 9.21, 14.17], [5.11, 4.58, 14.52], [0.87, 6.11, 14.71], [2.85, 1.0, 14.87], [2.89, 3.5, 14.99], [-0.5, 3.43, 15.15], [-0.04, 9.77, 15.49], [3.27, 9.7, 15.65], [5.13, 2.28, 15.76], [5.29, 7.09, 15.92], [1.05, 8.62, 16.12], [0.45, 3.99, 16.46], [3.06, 5.4, 16.57], [0.61, 0.47, 16.6], [4.22, 6.55, 17.12], [0.83, 6.4, 17.2], [2.66, 2.57, 17.28], [3.26, 7.9, 17.59], [4.71, 0.67, 18.0], [5.31, 6.0, 18.31], [0.44, 2.18, 18.39], [3.76, 2.02, 18.46], [0.66, 8.11, 18.99], [4.92, 3.17, 19.02], [0.82, 4.59, 19.13], [-1.6, 9.89, 19.47], [2.68, 1.49, 19.66], [2.85, 6.3, 19.82], [2.89, 8.8, 19.94], [-0.5, 8.74, 20.1], [1.77, 5.14, 20.44], [5.09, 5.08, 20.6], [5.13, 7.58, 20.72], [0.4, 2.46, 20.88], [2.86, 4.0, 21.07], [0.45, 9.29, 21.41], [4.87, 0.78, 21.52], [0.61, 5.77, 21.55], [6.02, 1.92, 22.06], [2.62, 1.77, 22.14], [2.7, 7.9, 22.21], [5.04, 3.24, 22.56], [4.76, 6.0, 22.99], [0.35, 1.36, 23.28], [0.48, 7.49, 23.33], [3.81, 7.37, 23.38], [2.46, 3.39, 23.99], [4.94, 8.52, 23.97], [2.71, 0.02, 24.1], [0.32, 5.22, 24.44], [2.69, 6.86, 24.54], [4.6, 1.79, 25.17], [4.74, 4.17, 24.84], [1.37, 4.07, 25.13], [3.51, 0.52, 25.54], [0.13, 0.53, 25.58], [0.2, 2.99, 25.77], [0.43, 7.73, 25.83], [2.84, 9.31, 26.15], [2.47, 4.73, 26.27], [4.95, 6.03, 26.45], [2.27, 0.92, 26.6], [-0.64, 7.19, 27.02], [2.69, 7.06, 26.91], [5.06, 8.51, 27.43], [0.53, 6.59, 28.19], [5.09, 4.84, 40.47], [0.78, 4.02, 40.44], [2.69, 5.67, 40.45], [3.14, 3.2, 40.58], [1.26, 5.4, 38.32], [1.74, 2.91, 38.32], [3.65, 4.54, 38.32], [3.23, 7.01, 38.35], [5.11, 4.83, 36.21], [0.79, 4.0, 36.2], [2.72, 5.66, 36.2], [3.15, 3.2, 36.18], [1.27, 5.39, 34.06], [1.73, 2.9, 34.06], [3.66, 4.56, 34.08], [3.23, 7.02, 34.12], [5.12, 4.8, 31.98], [0.77, 3.99, 31.92], [2.72, 5.65, 31.98], [3.16, 3.18, 31.91], [1.32, 5.32, 29.77], [1.74, 2.87, 29.79], [3.69, 4.52, 29.8], [3.29, 7.0, 29.96], [1.22, 1.53, 40.47], [3.62, 0.71, 40.44], [5.53, 2.35, 40.45], [4.17, 9.82, 40.58], [4.1, 2.09, 38.32], [2.77, 9.53, 38.32], [-0.21, 1.23, 38.32], [-0.63, 3.7, 38.35], [1.24, 1.52, 36.21], [3.63, 0.69, 36.2], [5.56, 2.35, 36.2], [4.18, 9.82, 36.18], [4.11, 2.08, 34.06], [2.76, 9.53, 34.07], [-0.21, 1.25, 34.07], [-0.64, 3.7, 34.1], [1.25, 1.5, 31.96], [3.61, 0.69, 31.96], [5.57, 2.35, 31.95], [4.19, 9.81, 31.88], [4.13, 2.05, 29.76], [2.74, 9.52, 29.82], [-0.19, 1.24, 29.8], [-0.65, 3.65, 29.71], [2.25, 8.16, 40.47], [4.64, 7.33, 40.44], [-0.15, 8.98, 40.45], [0.3, 6.51, 40.58], [-1.58, 8.71, 38.32], [-1.1, 6.22, 38.32], [0.82, 7.85, 38.32], [2.21, 0.39, 38.35], [2.27, 8.14, 36.21], [4.65, 7.31, 36.2], [-0.12, 8.97, 36.2], [0.31, 6.51, 36.18], [-1.56, 8.7, 34.04], [-1.11, 6.22, 34.08], [0.82, 7.88, 34.06], [2.2, 0.4, 34.09], [2.28, 8.13, 31.99], [4.67, 7.32, 31.97], [-0.12, 8.99, 31.88], [0.33, 6.5, 31.96], [-1.58, 8.72, 29.58], [-1.11, 6.15, 29.9], [0.85, 7.91, 29.84], [2.21, 0.44, 29.67]], "relaxed_positions_A": [[0.64, 1.72, 7.42], [2.99, 0.13, 8.17], [5.26, 1.49, 8.65], [1.87, 1.36, 8.54], [-1.02, 7.63, 9.02], [2.96, 2.65, 8.97], [5.48, 3.84, 9.31], [3.33, 9.19, 9.45], [0.9, 0.81, 9.84], [1.02, 5.6, 9.82], [1.1, 8.12, 10.02], [4.45, 8.04, 10.07], [-0.14, 4.51, 10.45], [3.18, 4.39, 10.68], [3.33, 6.78, 10.42], [5.24, 1.68, 11.01], [0.91, 3.37, 11.16], [-1.47, 8.53, 11.52], [3.05, 0.03, 11.7], [5.47, 5.19, 11.59], [4.16, 1.21, 12.22], [0.79, 1.09, 12.23], [0.9, 7.2, 12.3], [3.2, 2.58, 12.59], [2.92, 5.33, 13.02], [5.28, 0.72, 13.4], [5.34, 6.8, 13.43], [1.95, 6.65, 13.51], [0.66, 2.81, 14.04], [3.11, 7.8, 14.06], [-1.0, 9.21, 14.17], [5.11, 4.58, 14.52], [0.87, 6.11, 14.71], [2.85, 1.0, 14.87], [2.89, 3.5, 14.99], [-0.5, 3.43, 15.15], [-0.04, 9.77, 15.49], [3.27, 9.7, 15.65], [5.13, 2.28, 15.76], [5.29, 7.09, 15.92], [1.05, 8.62, 16.12], [0.45, 3.99, 16.46], [3.06, 5.4, 16.57], [0.61, 0.47, 16.6], [4.22, 6.55, 17.12], [0.83, 6.4, 17.2], [2.66, 2.57, 17.28], [3.26, 7.9, 17.59], [4.71, 0.67, 18.0], [5.31, 6.0, 18.31], [0.44, 2.18, 18.39], [3.76, 2.02, 18.46], [0.66, 8.11, 18.99], [4.92, 3.17, 19.02], [0.82, 4.59, 19.13], [-1.6, 9.89, 19.47], [2.68, 1.49, 19.66], [2.85, 6.3, 19.82], [2.89, 8.8, 19.94], [-0.5, 8.74, 20.1], [1.77, 5.14, 20.44], [5.09, 5.08, 20.6], [5.13, 7.58, 20.72], [0.4, 2.46, 20.88], [2.86, 4.0, 21.07], [0.45, 9.29, 21.41], [4.87, 0.78, 21.52], [0.61, 5.77, 21.55], [6.02, 1.92, 22.07], [2.63, 1.77, 22.17], [2.7, 7.88, 22.19], [5.05, 3.24, 22.56], [4.77, 5.99, 22.96], [0.36, 1.37, 23.28], [0.49, 7.49, 23.34], [3.82, 7.36, 23.37], [2.47, 3.39, 24.0], [4.94, 8.51, 23.96], [2.74, 0.01, 24.06], [0.32, 5.22, 24.44], [2.73, 6.85, 24.55], [4.6, 1.78, 25.14], [4.74, 4.18, 24.86], [1.36, 4.07, 25.14], [3.51, 0.51, 25.52], [0.12, 0.51, 25.6], [0.2, 2.98, 25.77], [0.46, 7.74, 25.79], [2.84, 9.31, 26.14], [2.44, 4.73, 26.29], [4.96, 6.02, 26.45], [2.26, 0.92, 26.56], [-0.62, 7.21, 26.98], [2.71, 7.07, 26.95], [5.09, 8.51, 27.42], [0.51, 6.68, 28.2], [5.08, 4.86, 40.55], [0.77, 4.04, 40.53], [2.69, 5.68, 40.53], [3.14, 3.22, 40.66], [1.25, 5.42, 38.4], [1.74, 2.92, 38.4], [3.65, 4.56, 38.4], [3.22, 7.03, 38.43], [5.1, 4.84, 36.29], [0.78, 4.02, 36.29], [2.71, 5.67, 36.29], [3.15, 3.21, 36.26], [1.28, 5.38, 34.13], [1.72, 2.91, 34.12], [3.66, 4.56, 34.16], [3.24, 7.03, 34.2], [5.1, 4.8, 32.03], [0.77, 3.99, 31.98], [2.73, 5.65, 32.04], [3.16, 3.19, 31.93], [1.31, 5.31, 29.84], [1.74, 2.88, 29.79], [3.68, 4.54, 29.81], [3.29, 7.0, 30.01], [1.22, 1.55, 40.55], [3.61, 0.73, 40.53], [5.53, 2.37, 40.53], [4.16, 9.84, 40.66], [4.09, 2.11, 38.4], [2.76, 9.54, 38.4], [-0.22, 1.25, 38.4], [-0.64, 3.72, 38.43], [1.23, 1.53, 36.29], [3.62, 0.71, 36.29], [5.55, 2.36, 36.29], [4.17, 9.83, 36.26], [4.12, 2.08, 34.12], [2.76, 9.54, 34.14], [-0.21, 1.26, 34.13], [-0.64, 3.71, 34.17], [1.24, 1.52, 31.99], [3.61, 0.69, 32.02], [5.57, 2.36, 32.0], [4.19, 9.82, 31.92], [4.14, 2.05, 29.8], [2.74, 9.53, 29.85], [-0.19, 1.26, 29.84], [-0.65, 3.67, 29.74], [2.24, 8.17, 40.55], [4.63, 7.35, 40.53], [-0.15, 8.99, 40.53], [0.3, 6.53, 40.66], [-1.58, 8.73, 38.4], [-1.1, 6.23, 38.4], [0.81, 7.87, 38.4], [2.2, 0.41, 38.43], [2.26, 8.15, 36.29], [4.64, 7.33, 36.29], [-0.13, 8.98, 36.29], [0.31, 6.52, 36.26], [-1.55, 8.7, 34.11], [-1.11, 6.23, 34.14], [0.82, 7.88, 34.12], [2.2, 0.41, 34.16], [2.27, 8.14, 32.03], [4.66, 7.33, 32.03], [-0.12, 8.99, 31.94], [0.33, 6.5, 32.01], [-1.58, 8.73, 29.68], [-1.11, 6.16, 29.97], [0.84, 7.91, 29.87], [2.21, 0.44, 29.74]], "largest_force_eV_per_A": 0.058}, "run_times": ["structure search with the learned potential PET-MAD and D3 (168 atoms): 384 s on 16 vCPUs (AMD EPYC).", "r²SCAN+rVV10 potentials and edges of a bulk crystal in our DFT code (24 atoms): 20 s on 16 vCPUs (AMD EPYC).", "HSE06 band edges of a bulk crystal in our DFT code (24 atoms): 9 s on 60 vCPUs (AMD EPYC).", "r²SCAN+rVV10 relaxation of a slab in our DFT code, 3 runs (72 to 168 atoms): 77 to 1,553 s each on 16 vCPUs (AMD EPYC, Intel Xeon).", "r²SCAN+rVV10 single point of a slab in our DFT code (168 atoms): 457 s on 60 vCPUs (Intel Xeon).", "r²SCAN+rVV10 single point of a slab in our DFT code, 2 runs (72 to 96 atoms): 180 to 223 s each on 16 vCPUs (AMD EPYC, Intel Xeon)."]}